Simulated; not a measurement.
{"reaction": "BBr3 + CH3CH(CH3)OH → BBr2OCH(CH3)2 + HBr", "what": "Protolysis in the gas: the CH3CH(CH3)O of CH3CH(CH3)OH takes the place of Br on B, and that leaves with its H.", "about": "One reaction of two uncharged molecules in the gas. The first is a precursor for atomic layer or chemical vapour deposition, a fragment of one or the product of its earlier exchanges, and the other a co-reactant, etchant, by-product or radical that it may meet. Such reactions run where doses overlap, and are only analogues of those on a surface. The reaction was listed by rule, so the same pair may react faster in another way, and its molecules may never have been made. Each is taken as a monomer, though some, such as BH3 and many of Al's, dimerise. Formulas show which atoms are joined, and no multiple bonds.", "method": {"program": "PySCF 2.15.1, in Gaussian basis sets with density fitting. Elements beyond Kr have scalar-relativistic core potentials, and lighter ones no relativity.", "search": "The learned potential OrbMol-v2 searched each molecule's shapes, conformers and spins. It sought the path from random guesses with the bonds half made, and by drawing the free molecules together, and followed each saddle down on both sides. Isomers of one complex are taken to interconvert freely.", "structures": "The lowest few forms of each molecule and the lowest path's saddles were relaxed in ωB97X-D3(BJ), in def2-TZVP with def2-SVP on C and H. So were that path's intermediates, and the reactants' complex and the deepest one where the potential binds them by over 34 kJ/mol, in one whole spin. That functional also gave the harmonic vibrations (by finite differences), the dipoles, the Mayer bond orders and the Hirshfeld charges, whose free atoms are spherical, spin-restricted Hartree–Fock ones.", "energies": "Single points on those structures in def2-TZVPD, with no counterpoise correction. ωB97M-V is the main method, and each molecule has the spin that is lowest in it. Open shells are unrestricted, and so is a singlet saddle, pair's complex or molecule with a partly filled d shell, where ωB97X-D3(BJ) finds that lower. Those states were tested for stability only in that functional, from which the others start. The d⁰ molecules of Cr, Ru and Os were tested too, unless a doubt says otherwise, but are taken as open shells only where all four functionals prefer that by 8 kJ/mol or more, since exact exchange favours it. Other singlet molecules are restricted and untested. r²SCAN has no exact exchange, and usually puts barriers too low. Spin–orbit coupling is left out, but for the levels of free O, OH and halogen atoms, which are from separate first-order PBE0 runs in our DFT code.", "CCSD(T)": "On restricted Hartree–Fock orbitals with a frozen core, in def2-TZVPP, plus MP2's change on going to def2-QZVPP. It isn't extrapolated to a complete basis. Transition metals' outer s and p shells, and the d shells of Ga to Br and In to I, are correlated in these valence bases with no counterpoise correction, which overbinds their saddles and complexes (by up to 26 kJ/mol, or 39%, in a few tests in MP2).", "thermal_terms": "Ideal gases at 1 bar, of rigid rotors with unscaled harmonic vibrations, each in one conformer. The entropy of modes under about 100 cm⁻¹ is damped by Grimme's formula. All the methods share these terms.", "rates": "Transition-state theory from the free reactants over each saddle, with Eckart's tunnelling. That is in series with their meeting, as hard spheres 5 Å across, and with the products' parting, by detailed balance with such a meeting (or for a single product, with its falling apart at kT/h). They're forward rates, in the limit of high pressure, with any complex in a steady state. An error of 10 kJ/mol changes one eightfold at 300 °C. The shared entropies' error can be tenfold too, and isn't in the spread."}, "known_errors": ["Against measurements on small molecules, ωB97M-V missed three of our five marks. Its reaction enthalpies are off by 7 kJ/mol on average (8%) in 27 cases with no transition metal, which passed, and by 20 (24%) in 14 with one, which missed. Its 16 rates of abstraction are off threefold on average, which passed. Its 12 other rates are off twentyfold, and their changes between like cases by 106%, which missed. The worst are its only two of transition metals: Ti(NMe2)4 with NH3 is ten million times too slow, for no known reason, and Fe(CO)4 with H2, which changes spin, 20,000 times too fast. Its 20 activation energies are off by 7 kJ/mol (42%), which missed. In that order CCSD(T), which lacks that Ti case, is off by 6%, 16%, elevenfold, eightfold and 21%. Four more cases have no calculated rate. Nearly all the rates are of silanes and germanes, and none is of Mo, W, Ru, Rh or Ir, nor of an exchange between centres, a silylation, an addition to an oxo or a transfer of O.", "In 47 random cases with a rate, most of them small, a separate search from other random starts gave one over ten times higher in 1 (2%), by 300,000 times, and over ten times lower in 2.", "DFT refines only the potential's lowest saddle for a stage, unless that fails. "], "molecules": {"BBr3": {"spin": "singlet", "reacting_bonds": ["B–Br 1.89 Å, order 1.38"], "charges_e": ["B +0.09"], "dipole_D": 0.0, "symmetry_number": 6}, "CH3CH(CH3)OH": {"spin": "singlet", "reacting_bonds": ["H–O 0.96 Å, order 0.98"], "dipole_D": 1.7, "symmetry_number": 1}, "BBr2OCH(CH3)2": {"spin": "singlet", "reacting_bonds": ["B–O 1.33 Å, order 1.54"], "charges_e": ["B +0.17"], "dipole_D": 3.04, "symmetry_number": 1}, "HBr": {"spin": "singlet", "reacting_bonds": ["H–Br 1.42 Å, order 0.99"], "dipole_D": 0.95, "symmetry_number": 1}}, "reaction_enthalpy_at_298_K_kJ_mol": {"ωB97M-V": -87.2, "PW6B95-D3(BJ)": -83.2, "PBE0-D3(BJ)": -78.5, "r²SCAN-D4": -82.3, "CCSD(T)": -83.5, "range": "8.7 kJ/mol, 10% of their mean size", "signs": "agree"}, "of_which_zero_point_kJ_mol": -7.8, "reaction_entropy_at_298_K_J_mol_K": -20.3, "ωB97M-V_reaction_free_energy_at_1_bar_kJ_mol": {"100 °C": -79.1, "200 °C": -76.3, "300 °C": -73.5, "400 °C": -70.6}, "paths": [{"whole_spin": "singlet", "tries": 176, "path": "The lowest found. A lower one may exist.", "stages": [{"saddle_between": "the reactants' complex and the products' complex, by descents on the potential, whose saddle is like this one", "imaginary_mode_cm-1": "949i", "enthalpy_over_the_free_reactants_at_298_K_kJ_mol": {"ωB97M-V": -1.8, "PW6B95-D3(BJ)": 3.2, "PBE0-D3(BJ)": -6.5, "r²SCAN-D4": -11.3, "CCSD(T)": 2.9, "range": "14.5 kJ/mol, of values near zero", "signs": "differ"}, "of_which_zero_point_kJ_mol": -7.3, "entropy_at_298_K_J_mol_K": -173.4, "parting": ["B–Br 2.60 Å, order 0.47", "H–O 1.17 Å, order 0.44"], "forming": ["B–O 1.45 Å, order 1.00", "H–Br 1.73 Å, order 0.52"], "charge_on_the_first_reactants_atoms_e": -0.24, "structure_Å": "Br 0.00 0.00 0.00; B 1.69 -0.86 0.21; Br 1.95 -2.61 -0.51; Br 3.35 0.70 -1.03; C 4.37 -0.40 2.81; H 3.86 0.31 3.49; H 5.06 -1.01 3.40; H 4.96 0.18 2.08; C 3.36 -1.30 2.12; H 3.86 -1.96 1.40; C 2.49 -2.09 3.08; H 1.75 -2.69 2.53; H 1.96 -1.41 3.77; H 3.12 -2.77 3.67; O 2.48 -0.41 1.34; H 3.08 0.31 0.63"}], "lowest_complexes_found": [{"what": "the reactants' complex", "enthalpy_over_the_free_reactants_at_298_K_kJ_mol": {"ωB97M-V": -71.4, "PW6B95-D3(BJ)": -61.5, "PBE0-D3(BJ)": -66.7, "r²SCAN-D4": -61.4, "range": "10.0 kJ/mol, 15% of their mean size", "signs": "agree"}, "entropy_at_298_K_J_mol_K": -173.6, "parting": ["B–Br 1.98 Å, order 1.18", "H–O 0.97 Å, order 0.89"], "forming": ["B–O 1.57 Å, order 0.78", "H–Br 2.69 Å, order 0.03"], "charge_on_the_first_reactants_atoms_e": -0.39}]}], "rates": {"°C": [100, 200, 300, 400], "log10_rate_constant_cm3_per_molecule_and_s": {"ωB97M-V": [-15.4, -15.3, -15.3, -15.3], "PW6B95-D3(BJ)": [-15.9, -15.8, -15.7, -15.6], "PBE0-D3(BJ)": [-14.7, -14.8, -14.9, -14.9], "r²SCAN-D4": [-14.0, -14.3, -14.4, -14.5], "CCSD(T)": [-15.9, -15.8, -15.7, -15.6], "range": [1.9, 1.5, 1.3, 1.1]}, "ωB97M-V_log10_chance_per_collision": [-5.9, -5.9, -5.9, -5.9], "ωB97M-V_limited_at_300_°C_by": "a saddle", "ωB97M-V_tunnelling_factor_at_the_highest_saddle": [1.0, 1.0, 1.0, 1.0]}, "run_times": ["search over shapes, conformers and spins, with the learned potential OrbMol-v2, 4 runs (2 to 14 atoms): 14 to 49 s each on 4 vCPUs (AMD EPYC).", "ωB97X-D3(BJ) relaxations and vibrations, and single points in four functionals, in PySCF, 2 runs (4 to 14 atoms): 130 to 586 s each on 8 vCPUs (AMD EPYC).", "ωB97X-D3(BJ) relaxations and vibrations, and single points in four functionals, in PySCF, 2 runs (2 to 12 atoms): 10 to 201 s each on 4 vCPUs (AMD EPYC).", "search for a reaction's path, with the learned potential OrbMol-v2, 2 runs (16 atoms): 298 to 404 s each on 16 vCPUs (AMD EPYC, Intel Xeon).", "ωB97X-D3(BJ) saddle search and vibrations, and single points in four functionals, in PySCF (16 atoms): 1,973 s on 8 vCPUs (Intel Xeon).", "ωB97X-D3(BJ) relaxation of a complex, its vibrations, and single points in four functionals, in PySCF (16 atoms): 1,998 s on 8 vCPUs (AMD EPYC).", "CCSD(T) in a triple-zeta basis, and MP2 in that and a quadruple-zeta one, in PySCF, 2 runs (14 to 16 atoms): 2,922 to 5,487 s each on 32 vCPUs (AMD EPYC).", "CCSD(T) in a triple-zeta basis, and MP2 in that and a quadruple-zeta one, in PySCF, 2 runs (4 to 12 atoms): 186 to 253 s each on 8 vCPUs (AMD EPYC, Intel Xeon).", "CCSD(T) in a triple-zeta basis, and MP2 in that and a quadruple-zeta one, in PySCF (2 atoms): 6 s on 4 vCPUs (AMD EPYC)."]}